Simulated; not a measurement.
{"property": "ideal tensile strength", "host": "InSb", "host_structure": "zinc-blende", "load": "tension along [1 0 0]", "series": ["Ideal strengths of zinc-blende InSb", "The ideal strength of zinc-blende crystals in tension along [1 0 0]"], "definition": "The crystal is stretched along [1 0 0], which is z, with its atoms and the other five stresses relaxed. The x axis is along [0 1 0]. The ideal strength is the first peak of the true stress against the engineering strain, along a path that keeps the cell's periodicity and the symmetry that the load leaves. It is an upper bound for a crystal with no defects, and real ones usually fail far below it.", "method": "r²SCAN, PBEsol and RPBE each relaxed the crystal and followed its own path, in VASP 6.6.1 (a patched build), in a cell of 2 atoms with 4,096 k-points and Gaussian smearing of 0.1 eV. All values are from plane waves to 600 eV and the PAW datasets In_d_GW and Sb_d_GW. Stresses were corrected for the basis's Pulay stress. An optimiser of ours relaxed whatever the load's symmetry leaves free, until what was left should change the stress by about 1% or 0.02 GPa, though a point, even the peak, can be some 6% high where the crystal is about to give way. The highest point was then nudged, within that symmetry, and relaxed again more tightly. A fall of under 2% or 0.03 GPa isn't counted as a peak. The peak is the highest calculated point, so its strain can be off by half a step, and its stress can be about 2% low. HSE06 is a single point at r²SCAN's peak, on 108 k-points. Its stress is the slope of its energy along that path, with r²SCAN's change to the finer mesh added, so it only estimates its own peak. The runs had no spin, and at the highest stress a start from parallel moments found no lower state. r²SCAN's path was tested near its highest stress, and further back if it was unstable there. The test took the phonons by finite displacements (Phonopy), at the 16 wavevectors of a supercell of 32 atoms with 27 k-points, and long waves in every direction from the elastic constants under that stress. It misses instabilities at other wavevectors, and any that has healed by that strain. Wavevectors are in the conventional cell's reciprocal vectors. Gaps are those on the k-mesh. There is no spin–orbit coupling, zero-point motion or temperature.", "known_errors": "On the cases calculated so far, the main method missed its check against published measurements, most of them taken from abstracts or at second hand: the limit in tension should be at least the strength of the best whiskers, nanowires and sheets, and was 2.4 times that at the median of 31 axes. But it was over 10% below in 5, mostly fcc metals along [1 1 0], whose measurements are themselves doubtful. Over all, the order was right in 84% of the pairs whose measurements differ by over 30%. In a sample of cases, a finer k-mesh with less smearing moved most peaks by under 1%, but several metals' by up to 7%. Where a curve pauses, the mesh can also decide whether that pause counts as the first peak, and so change the value severalfold. Single points in a second code, our DFT code, on the same structures gave most peak stresses within 2%, and all over 1 GPa within 6%. Where PBEsol's peak was estimated in the same way as HSE06's, as a test, it missed that functional's own by 1% at the median, but by over 10% in a few cases.", "peak_stress_GPa": {"r2SCAN": 10.5, "PBEsol": 9.01, "RPBE": 7.85, "HSE06": 10.9}, "agreement": "The methods span 3.05 GPa, or 32% of their mean size.", "strain_at_the_peak_percent": {"r2SCAN": 30.0, "PBEsol": 27.5, "RPBE": 30.0}, "how_the_path_ends": {"r2SCAN, PBEsol and RPBE": "The stress passes through a smooth peak."}, "earlier_instability": "In r²SCAN no tested phonon or long wave is clearly unstable at a strain of 27.5%, where the stress is 99% of its highest.", "peak_stress_over_modulus_under_this_load_r2SCAN": 0.261, "unstrained_crystal": {"space_group": "F-43m (216)", "conventional_cell_to_which_the_indices_refer": {"r2SCAN": {"a_ang": 6.558}, "PBEsol": {"a_ang": 6.518}, "RPBE": {"a_ang": 6.716}}, "modulus_under_this_load_from_the_elastic_constants_r2SCAN_GPa": 40, "the_same_from_a_parabola_through_the_path's_first_three_points_r2SCAN_GPa": 40, "structure_r2SCAN": {"cell_ang": [[3.279, 3.279, 0.0], [0.0, 3.279, 3.279], [3.279, 0.0, 3.279]], "atoms_ang": ["In 0.000 0.000 0.000", "Sb 1.640 1.640 1.640"]}}, "path_r2SCAN": {"columns": ["strain_percent", "stress_GPa", "energy_meV_per_atom", "volume_change_percent", "strain_along_x_percent", "strain_along_y_percent", "the_In–Sb_bond_that_stretches_most_ang", "gap_eV"], "rows": ["0.0 | 0.0 | 0.0 | 0.0 | 0.0 | 0.0 | 2.84 | 0.0", "1.0 | 0.41 | 0.4 | 0.3 | -0.3 | -0.3 | 2.843 | 0.0", "2.5 | 1.06 | 2.8 | 0.8 | -0.8 | -0.8 | 2.848 | 0.0", "5.0 | 2.19 | 11.5 | 1.7 | -1.6 | -1.6 | 2.858 | 0.0", "7.5 | 3.39 | 26.3 | 2.6 | -2.3 | -2.3 | 2.87 | 0.0", "10.0 | 4.58 | 47.0 | 3.6 | -3.0 | -3.0 | 2.884 | 0.0", "12.5 | 5.78 | 73.7 | 4.7 | -3.5 | -3.5 | 2.899 | 0.0", "15.0 | 6.88 | 106.0 | 5.8 | -4.1 | -4.1 | 2.916 | 0.0", "17.5 | 7.9 | 143.2 | 7.0 | -4.6 | -4.6 | 2.934 | 0.0", "20.0 | 8.8 | 184.9 | 8.1 | -5.1 | -5.1 | 2.952 | 0.0", "22.5 | 9.5 | 230.1 | 9.3 | -5.5 | -5.5 | 2.972 | 0.0", "25.0 | 10.0 | 277.6 | 10.0 | -6.2 | -6.2 | 2.989 | 0.0", "27.5 | 10.4 | 326.7 | 10.7 | -6.8 | -6.8 | 3.007 | 0.0", "30.0 | 10.5 | 376.4 | 11.2 | -7.5 | -7.5 | 3.023 | 0.0", "32.5 | 10.3 | 424.9 | 10.9 | -8.5 | -8.5 | 3.037 | 0.0"]}, "tests_of_stability_r2SCAN": {"columns": ["strain_percent", "lowest_phonon", "stiffness_of_the_softest_long_wave_GPa"], "rows": ["27.5 | 0.72 THz at q = (0, 1, 0) | 1.8"]}, "path_PBEsol_strain_percent_and_stress_GPa": "0.0 0.0; 1.0 0.38; 2.5 0.99; 5.0 2.05; 7.5 3.16; 10.0 4.25; 12.5 5.32; 15.0 6.32; 17.5 7.22; 20.0 7.9; 22.5 8.45; 25.0 8.87; 27.5 9.01; 28.7 8.93; 30.0 8.59", "path_RPBE_strain_percent_and_stress_GPa": "0.0 0.0; 1.0 0.35; 2.5 0.88; 5.0 1.81; 7.5 2.76; 10.0 3.69; 12.5 4.57; 15.0 5.39; 17.5 6.13; 20.0 6.75; 22.5 7.18; 25.0 7.54; 27.5 7.78; 30.0 7.85; 32.5 7.63", "at_the_highest_stress_r2SCAN": {"space_group": "I-4m2 (119)", "stresses_xx_yy_zz_yz_xz_xy_GPa_tension_positive": [0.0, 0.0, 10.5, 0.0, 0.0, 0.0], "bonds_in_the_cell_with_their_lengths_unstrained_and_here_ang": ["4 In–Sb: 2.84 to 3.02"], "structure": {"cell_ang": [[3.032, 3.032, 0.0], [0.0, 3.032, 4.263], [3.032, 0.0, 4.263]], "atoms_ang": ["In 0.000 0.000 0.000", "Sb 1.516 1.516 2.131"]}}, "gaps_there_on_HSE06's_mesh_eV": {"HSE06": 0.0, "r2SCAN": 0.0}, "run_times": ["r²SCAN relaxation of the crystal, in VASP (2 atoms): 274 s on 16 vCPUs (AMD EPYC).", "r²SCAN relaxations along the path, in VASP, 2 runs (2 atoms): 522 to 1,250 s each on 16 vCPUs (AMD EPYC).", "r²SCAN single point at the peak, and a trial of moments, in VASP (2 atoms): 433 s on 16 vCPUs (AMD EPYC).", "HSE06 single point at the peak, in VASP (2 atoms): 622 s on 32 vCPUs (AMD EPYC).", "r²SCAN single point at the peak, in VASP (2 atoms): 39 s on 16 vCPUs (AMD EPYC).", "r²SCAN phonons and stiffness of the unstrained crystal, in VASP (32 atoms): 2,986 s on 32 vCPUs (AMD EPYC).", "r²SCAN phonons and stiffness of the strained crystal, in VASP (32 atoms): 9,578 s on 32 vCPUs (AMD EPYC).", "PBEsol relaxation of the crystal, in VASP (2 atoms): 51 s on 16 vCPUs (AMD EPYC).", "PBEsol relaxations along the path, in VASP (2 atoms): 875 s on 16 vCPUs (AMD EPYC).", "RPBE relaxation of the crystal, in VASP (2 atoms): 75 s on 16 vCPUs (AMD EPYC).", "RPBE relaxations along the path, in VASP (2 atoms): 914 s on 16 vCPUs (AMD EPYC)."]}